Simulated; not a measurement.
{"series": "Adsorption of SiMe3Cl on rutile SnO₂(110)", "what_changes": "how the surface is ended", "about": "These values are gathered from the members' own records, and the series may have further members that aren't given here. A pair of members is compared in the methods that have both. The methods disagree on it if two put it in opposite orders, each by more than any stated margin, and it's otherwise too close to tell if one is within that margin. Signs are counted likewise. A percentage is null where the mean size is within the margin. Agreement between methods doesn't show that they're right.", "quantities": [{"quantity": "adsorption energy, in eV", "methods_and_checks": ["Plane-wave PAW DFT, with one adsorbate in a periodic slab's cell. A learned potential proposed the poses, r²SCAN+rVV10 relaxed the best, and the other functionals took its lowest structure, which they relaxed again on metals and left as it was elsewhere, so another form may be lower in them. Each value is for the lowest structure found in which the adsorbate stays whole, counted from the clean slab and the free adsorbate, and is negative for binding. A member that reacted in every start, or in effect in its lowest structure, is missing. Reactions weren't searched for and no barrier was calculated, so a member with no remark on a lower product may be only metastable too. Members can also differ in their cell, as each one's coverage shows, and unlike surfaces in their slab's thickness and in how fully they're ended."], "members": [{"member": "bare rutile SnO₂(110)", "note": "0.8 per nm²; Cl bonded to the surface's Sn at 2.69 Å; the search also met a lower product of a reaction, at -2.69 eV in r²SCAN+rVV10; its class is unchecked against measurements", "r²SCAN+rVV10": -1.3, "rev-vdW-DF2": -1.05, "RPBE-D3": -0.92, "HSE06-D3": -1.4, "ωB97M-V": -1.4}, {"member": "fluorinated rutile SnO₂(110), with 4.7 terminal F and 4.7 bridging F per nm²", "note": "0.8 per nm²; no bond to the surface; its class is unchecked against measurements", "r²SCAN+rVV10": -0.52, "rev-vdW-DF2": -0.48, "RPBE-D3": -0.45, "HSE06-D3": -0.54, "ωB97M-V": -0.51}, {"member": "hydroxylated rutile SnO₂(110), with 4.7 terminal OH and 4.7 bridging OH per nm²", "note": "0.8 per nm²; no bond to the surface; its class is unchecked against measurements", "r²SCAN+rVV10": -0.48, "rev-vdW-DF2": -0.39, "RPBE-D3": -0.43, "HSE06-D3": -0.54, "ωB97M-V": -0.5}], "agreement": {"margin": 0.05, "all methods": {"on_each_member's_sign": {"agree": 3, "disagree": 0}, "on_each_pair's_order": {"agree": 2, "disagree": 0, "too_close_to_tell": 1}}, "rev-vdW-DF2 against r²SCAN+rVV10": {"on_each_member's_sign": {"agree": 3, "disagree": 0}, "on_each_pair's_order": {"agree": 2, "disagree": 0, "too_close_to_tell": 1}, "mean_difference": 0.127, "mean_absolute_difference_as_percent_of_the_mean_size": 16.5, "mean_absolute_difference_in_changes_between_members_as_percent_of_their_mean_size": 25.6}, "RPBE-D3 against r²SCAN+rVV10": {"on_each_member's_sign": {"agree": 3, "disagree": 0}, "on_each_pair's_order": {"agree": 2, "disagree": 0, "too_close_to_tell": 1}, "mean_difference": 0.167, "mean_absolute_difference_as_percent_of_the_mean_size": 21.7, "mean_absolute_difference_in_changes_between_members_as_percent_of_their_mean_size": 40.2}, "HSE06-D3 against r²SCAN+rVV10": {"on_each_member's_sign": {"agree": 3, "disagree": 0}, "on_each_pair's_order": {"agree": 2, "disagree": 0, "too_close_to_tell": 1}, "mean_difference": -0.06, "mean_absolute_difference_as_percent_of_the_mean_size": 7.8, "mean_absolute_difference_in_changes_between_members_as_percent_of_their_mean_size": 9.8}, "ωB97M-V against r²SCAN+rVV10": {"on_each_member's_sign": {"agree": 3, "disagree": 0}, "on_each_pair's_order": {"agree": 2, "disagree": 0, "too_close_to_tell": 1}, "mean_difference": -0.0367, "mean_absolute_difference_as_percent_of_the_mean_size": 5.7, "mean_absolute_difference_in_changes_between_members_as_percent_of_their_mean_size": 13.4}}}]}